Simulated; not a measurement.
{"property": "how strain changes a point defect's energies", "host": "germanium", "formula": "Ge", "defect": "Sn on a site of Ge paired with a vacancy of Ge", "symbol": "Sn_Ge–v_Ge", "method": "Plane-wave PAW DFT, in a supercell of 256 sites with one k-point away from Γ, Gaussian smearing of 0.01 eV and no symmetry, at 0 K and without vibrations, dispersion or spin–orbit coupling. Each charge starts from its own lowest site, structure and spin, which a search of many sites, rebonded shapes and random moves had found in r²SCAN and HSE06, without strain and with an older build. HSE06 relaxed the atoms to 0.005 eV/Å without strain, and to 0.01 at each strain of the series. DD-r²SCAN and r²SCAN each moved the atoms again, without strain. Each method has its own lattice and elastic constants, and its cutoff's middle is 390 eV in HSE06, 450 eV in DD-r²SCAN and 450 eV in r²SCAN. DD-r²SCAN is a dielectric-dependent global hybrid on r²SCAN, whose 5.8% of exact exchange is the inverse of r²SCAN's optical permittivity. Each relaxed cell was searched for lower electronic states, with an open shell's net spin held. A strained one starts from the unstrained structure and magnetic order, so another form may come lower under strain. Dipoles come from the stress less the perfect supercell's, averaged over the defect's own symmetry. Charged formation energies have Kumagai and Oba's correction, with r²SCAN's static permittivity and its slope in the strain. Their dipoles take the band edge's own slope, in place of the program's estimated offset.", "known_error": "Against measurements, and as a share of their mean size, HSE06 missed the volumes of 12 dopants in Si, Ge, GaAs and diamond by 20% on average, the pressure shifts of 16 levels in Si, Ge, GaAs and InP by 19%, and the traceless dipoles of 6 defects in Si and diamond by 26%, with every clear sign right. Most of those levels' shifts are largely the band's own. No other host was checked, and so no oxide or nitride.", "definitions": "Strain and stress are positive in tension. The conventional cell's a lies along x and its b in the plane of x and y, and tensors are listed as xx, yy, zz, yz, xz and xy. The elastic dipole is minus the formation energy's slope in the strain, with the atoms' chemical potentials fixed. The relaxation volume is that energy's slope in the pressure, where 1 Å³ is 6.24 meV/GPa. It's the crystal's change of volume at a fixed number of sites. An atom's listed neighbours are only its nearest, and may leave out bonds that are over about a tenth longer. So these volumes and the series leave out the new site that a vacancy's atom may take elsewhere, which its formation volume and enthalpy would include. A charged defect's values depend on where its electrons go, and have the Fermi level tied to the valence band's top unless they name the conduction band. Where a strain splits either edge, dipoles and slopes take its mean, while the series takes the highest valence state and the lowest conduction one. Germanium's gap and conduction edge are taken at L, as in the real crystal, though a method can put Γ lower. Under biaxial strain the crystal is a film on the named plane with a free face, and under uniaxial stress a bar along the named direction with free sides, both by linear elasticity. Slopes are for the printed orientation under each equivalent plane or direction. The series takes at each sign the one that lowers the energy most, as if the defect could turn. Each charge is oriented and turned by itself, so the difference of two charges' printed slopes needn't be a level's.", "notes": ["In this host relaxation volumes, and the slopes that follow from them, depend on the supercell's size. In r²SCAN a larger supercell changed 9 of 13 tested states' relaxation volumes in this host by 12 to 36%."], "host_crystal": {"space_group": "Fd-3m", "a_b_c_Å": {"HSE06": [5.686, 5.686, 5.686], "DD-r²SCAN": [5.667, 5.667, 5.667], "r²SCAN": [5.676, 5.676, 5.676]}, "volume_per_atom_Å3": {"HSE06": 22.98, "DD-r²SCAN": 22.75, "r²SCAN": 22.86}, "bulk_modulus_GPa": {"HSE06": 72, "DD-r²SCAN": 74, "r²SCAN": 72}, "elastic_constants_in_HSE06_GPa": {"C11": 128, "C12": 44, "C44": 68}, "band_gap_eV": {"HSE06": 0.74, "DD-r²SCAN": 0.67, "r²SCAN": 0.43}, "gap_under_pressure_meV_per_GPa": {"HSE06": 50.6, "DD-r²SCAN": 48.3, "r²SCAN": 46.5}, "dipole_to_add_per_unit_charge_for_the_conduction_band_in_HSE06_eV": [3.7, 3.7, 3.7, 0.0, 0.0, 0.0]}, "states": [{"charge": -1, "net_spin_μB": 1, "structure_in_HSE06": {"point_group_within_0.04_Å": "2/m", "in_words": "One Sn lies between the sites, with 6 Ge at 2.86 to 2.90 Å. A site of Ge, which in the perfect crystal has 4 neighbours at a mean 2.46 Å, is empty, with 3 Ge at 2.28 to 2.31 Å from its middle. A site of Ge, which in the perfect crystal has 4 neighbours at a mean 2.46 Å, is empty, with 3 Ge at 2.28 to 2.32 Å from its middle. The largest moments, in μB, are 0.11 on Ge and 0.10 on Ge.", "nearest_atoms_Å": ["Sn 0.00 0.00 0.00", "Ge 1.95 1.96 -0.74", "Ge -1.95 -1.96 0.74", "Ge -1.96 0.75 -1.99", "Ge 1.96 -0.74 1.99", "Ge -0.75 1.97 1.99", "Ge 0.75 -1.97 -1.99"]}, "Bader_charges_and_volumes_in_HSE06": "Sn +0.51 e and 25.1 Å³", "elastic_dipole_eV": {"HSE06": [-7.6, -7.6, -5.8, -7.2, -7.2, -4.2], "DD-r²SCAN": [-7.5, -7.5, -5.6, -7.2, -7.2, -4.2], "r²SCAN": [-7.3, -7.3, -5.5, -7.0, -7.0, -4.1]}, "relaxation_volume_Å3": {"HSE06": -15.6, "DD-r²SCAN": -14.9, "r²SCAN": -15.0}, "relaxation_volume_with_the_Fermi_level_at_the_conduction_band_Å3": {"HSE06": -23.7, "DD-r²SCAN": -22.7, "r²SCAN": -22.5}, "slopes_of_the_formation_energy": {"meV_per_%_of_biaxial_strain": {"(0 0 1)": {"HSE06": 112, "DD-r²SCAN": 111, "r²SCAN": 109}, "(0 1 0), (1 0 0)": {"HSE06": 82, "DD-r²SCAN": 79, "r²SCAN": 77}}, "meV_per_%_of_strain_under_uniaxial_stress": {"[1 1 0]": {"HSE06": 98, "DD-r²SCAN": 97, "r²SCAN": 95}, "[1 -1 0]": {"HSE06": 12, "DD-r²SCAN": 12, "r²SCAN": 11}, "[1 0 -1], [0 1 -1]": {"HSE06": -33, "DD-r²SCAN": -34, "r²SCAN": -34}, "[0 1 1], [1 0 1]": {"HSE06": 113, "DD-r²SCAN": 112, "r²SCAN": 109}}}}, {"charge": -2, "net_spin_μB": 0, "structure_in_HSE06": {"point_group_within_0.04_Å": "-3m", "in_words": "One Sn lies between the sites, with 6 Ge at 2.86 Å. A site of Ge, which in the perfect crystal has 4 neighbours at a mean 2.46 Å, is empty, with 3 Ge at 2.28 Å from its middle. A second has the same distances.", "nearest_atoms_Å": ["Sn 0.00 0.00 0.00", "Ge -1.95 -1.95 0.74", "Ge 1.95 -0.74 1.95", "Ge 0.74 -1.95 -1.95", "Ge -0.74 1.95 1.95", "Ge -1.95 0.74 -1.95", "Ge 1.95 1.95 -0.74"]}, "Bader_charges_and_volumes_in_HSE06": "Sn +0.60 e and 24.0 Å³", "elastic_dipole_eV": {"HSE06": [-6.6, -6.6, -6.6, -7.2, -7.2, -7.2], "DD-r²SCAN": [-6.5, -6.5, -6.5, -7.3, -7.3, -7.3], "r²SCAN": [-6.4, -6.4, -6.4, -7.1, -7.1, -7.1]}, "relaxation_volume_Å3": {"HSE06": -14.7, "DD-r²SCAN": -14.1, "r²SCAN": -14.2}, "relaxation_volume_with_the_Fermi_level_at_the_conduction_band_Å3": {"HSE06": -30.9, "DD-r²SCAN": -29.6, "r²SCAN": -29.1}, "slopes_of_the_formation_energy": {"meV_per_%_of_biaxial_strain": {"(0 0 1), (0 1 0), (1 0 0)": {"HSE06": 86, "DD-r²SCAN": 85, "r²SCAN": 83}}, "meV_per_%_of_strain_under_uniaxial_stress": {"[1 1 0], [0 1 1], [1 0 1]": {"HSE06": 116, "DD-r²SCAN": 116, "r²SCAN": 113}, "[1 -1 0], [1 0 -1], [0 1 -1]": {"HSE06": -32, "DD-r²SCAN": -33, "r²SCAN": -32}}}}], "levels": [{"transition": "(-1/-2)", "above_the_valence_band_eV": {"HSE06": 0.3, "DD-r²SCAN": 0.28, "r²SCAN": 0.19}, "growth_of_its_distance_from_the_valence_band_meV_per_GPa": {"HSE06": 6, "DD-r²SCAN": 5, "r²SCAN": 5}, "growth_of_its_distance_from_the_conduction_band_meV_per_GPa": {"HSE06": 45, "DD-r²SCAN": 43, "r²SCAN": 41}}], "agreement_of_the_methods": "Each of the defect's volumes and slopes has 3 methods. Of the 15 that aren't close to zero, they agree on every sign, and their range is a median 4% of the largest size. They agree on the order of the charges' volumes.", "series_in_HSE06": {"hydrostatic_pressure": {"volume_change_%": [-1.5, 0.0, 1.5], "pressure_GPa": [1.13, 0.0, -1.04], "band_gap_eV": [0.796, 0.74, 0.686], "charge_-1": {"change_in_formation_energy_meV": [-113, 0, 99], "mean_distance_from_Sn_to_its_6_nearest_Ge_Å": [2.864, 2.885, 2.907], "mean_distance_from_an_empty_site_of_Ge_to_its_neighbours_less_any_that_has_left_its_site_Å": [2.28, 2.3, 2.321]}, "charge_-2": {"change_in_formation_energy_meV": [-108, 0, 94], "mean_distance_from_Sn_to_its_6_nearest_Ge_Å": [2.84, 2.86, 2.88], "mean_distance_from_an_empty_site_of_Ge_to_its_neighbours_less_any_that_has_left_its_site_Å": [2.261, 2.279, 2.298]}, "(-1/-2)_above_the_valence_band_eV": [0.309, 0.304, 0.299]}, "biaxial_strain_on_(0 0 1)_unless_another_is_named": {"strain_%": [-2.0, -1.0, 0.0, 1.0, 2.0], "stress_GPa": [-3.05, -1.47, 0.0, 1.36, 2.62], "volume_change_per_unit_strain": 1.3, "band_gap_eV": [0.715, 0.735, 0.74, 0.598, 0.45], "rise_of_the_valence_top_beyond_its_mean_slope_meV": [101, 48, 0, 91, 179], "what_spin–orbit_coupling_would_add_to_that_rise_meV": [1, 0, 0, -35, -54], "charge_-1": {"plane": ["(0 0 1)", "(0 0 1)", null, "(0 1 0)", "(0 1 0)"], "change_in_formation_energy_meV": [-410, -181, 0, -32, -84], "mean_distance_from_Sn_to_its_6_nearest_Ge_Å": [2.848, 2.867, 2.885, 2.905, 2.925], "mean_distance_from_an_empty_site_of_Ge_to_its_neighbours_less_any_that_has_left_its_site_Å": [2.263, 2.282, 2.3, 2.317, 2.334]}, "charge_-2": {"change_in_formation_energy_meV": [-438, -199, 0, -107, -234], "mean_distance_from_Sn_to_its_6_nearest_Ge_Å": [2.826, 2.843, 2.86, 2.878, 2.897], "mean_distance_from_an_empty_site_of_Ge_to_its_neighbours_less_any_that_has_left_its_site_Å": [2.247, 2.263, 2.279, 2.295, 2.311]}, "(-1/-2)_above_the_valence_band_eV": [0.275, 0.286, 0.304, 0.229, 0.154]}, "uniaxial_stress_along_[1 1 0]_unless_another_is_named": {"strain_%": [-1.0, 0.0, 1.0], "stress_GPa": [-1.42, 0.0, 1.35], "volume_change_per_unit_strain": 0.64, "band_gap_eV": [0.639, 0.74, 0.616], "rise_of_the_valence_top_beyond_its_mean_slope_meV": [68, 0, 44], "what_spin–orbit_coupling_would_add_to_that_rise_meV": [-27, 0, -12], "charge_-1": {"direction": ["[0 1 1]", null, "[1 0 -1]"], "change_in_formation_energy_meV": [-192, 0, -92], "mean_distance_from_Sn_to_its_6_nearest_Ge_Å": [2.875, 2.885, 2.893], "mean_distance_from_an_empty_site_of_Ge_to_its_neighbours_less_any_that_has_left_its_site_Å": [2.296, 2.3, 2.312]}, "charge_-2": {"direction": ["[1 1 0]", null, "[1 -1 0]"], "change_in_formation_energy_meV": [-265, 0, -122], "mean_distance_from_Sn_to_its_6_nearest_Ge_Å": [2.851, 2.86, 2.868], "mean_distance_from_an_empty_site_of_Ge_to_its_neighbours_less_any_that_has_left_its_site_Å": [2.276, 2.279, 2.292]}, "(-1/-2)_above_the_valence_band_eV": [0.231, 0.304, 0.274]}}, "run_times": ["HSE06 relaxation and search for lower states of the perfect supercell, in the DFT code (256 atoms): 84 s on one H200.", "HSE06 relaxation and search for lower states, in the DFT code, 2 runs (255 atoms): 93 to 155 s each on one H100.", "HSE06 relaxations and searches for lower states under strain of the perfect supercell, in the DFT code, 7 runs (256 atoms): 146 to 286 s each on one H200.", "HSE06 relaxations and searches for lower states under strain, in the DFT code, 2 runs (255 atoms): 658 to 854 s each on one H100.", "DD-r²SCAN relaxation and search for lower states of the perfect supercell, in the DFT code (256 atoms): 108 s on one H200.", "DD-r²SCAN relaxation and search for lower states, in the DFT code, 2 runs (255 atoms): 109 to 200 s each on one H100.", "r²SCAN relaxation and search for lower states of the perfect supercell, in the DFT code (256 atoms): 252 s on 32 vCPUs (AMD EPYC).", "r²SCAN relaxation and search for lower states, in the DFT code, 2 runs (255 atoms): 581 to 1,455 s each on 32 vCPUs (AMD EPYC 9755)."]}